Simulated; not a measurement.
{"series": "Thermal ALD from Ru(C6H6)(chd) and AlH3(N(CH3)3)", "what_changes": "the film or its face", "about": "These values are gathered from the members' own records, and the series may have further members that aren't given here. A pair of members is compared in the methods that have both. The methods disagree on it if two put it in opposite orders, each by more than any stated margin, and it's otherwise too close to tell if one is within that margin. Signs are counted likewise. A percentage is null where the mean size is within the margin. Agreement between methods doesn't show that they're right.", "quantities": [{"quantity": "the lowest temperature at which one dose of the precursor by itself leaves a C atom a nm² in broken ligands, in K", "methods_and_checks": ["Our own mean-field simulations of thermal ALD on one face of the film, every 25 °C from 50 to 650 °C, with rate constants from plane-wave DFT: rev-vdW-DF2's structures and vibrations, and each functional's single points. Doses are 10 Pa of the precursor for 2 s and 100 Pa of each co-reactant for 10 s. optB88-vdW is close kin to rev-vdW-DF2, and RPBE has no dispersion, which can give a molecule a false barrier to landing. The model has only the film's own surface and buries free carbon only where a quantity says so, so it can miss the decomposition that ends a real window. It assumes that by-products never return, so that an uphill cycle can run, that a dose of Si or B limits itself, and that just one layer of a compound film can react in a cycle, and mixes freely. It also assumes that H and a co-reactant's own species don't crowd the precursor's, though in DFT's layers they do. Many windows rest on that, so a note gives rev-vdW-DF2's value with shared crowding where it differs. Each cycle has its own list of steps, whose choice can change a carbon-bearing precursor's growth hundreds of times, and decide whether there is any. A full layer can jam, since a step's products need their whole size in it, which can give a false lack of growth. Growth can be very sensitive to those sizes: making one residue 7% smaller cut one cycle's a hundredfold, and giving fragments that differ only in H their own sizes, in place of one, moved some onsets by over 200 K, in several functionals alike. Growth counts as the film's where it's near its composition, the precursor doesn't go on depositing with its residues, and no one foreign solid stays favoured, with over one atom a nm² of its foreign elements on the face, through all the doses (in unlimited growth, the precursor's) of the last cycle, or of most of the last ones where they swing. One usually is after some dose, so a real film may be impure. Growth doesn't count as self-limited where a longer dose of the precursor, or of a co-reactant with Al or Zn, was found to raise the deposit steeply, to several layers. All four functionals put every checked deposition from a halide, a carbonyl or RuO4 too far uphill, by about half of its enthalpy's mean size, so a lack of growth, or etching, may be false even where they agree. This model missed our pass mark against published processes (70% of each outcome right, and temperatures within 50 K, better than guessing their median and 75% in order). So did an earlier version, whose cases guided its changes. It ran at its own doses, on flat faces, and is fitted to no case, but wasn't built blind to any. Growth counted, self-limited or not, at any temperature that the paper tried, unless one foreign solid stayed favoured. The figures are rev-vdW-DF2's. Its new cases are too few for a pass. Of 6 processes that grew the metal, it grew it in 3, but all of those are just old cases with one more dose. In 6 that grew an oxide or a nitride, it grew no metal, but nothing else either. For 7 precursors, its temperatures of decomposition were a mean 219 K from the published ones (42% of the absolute temperature; +162 K with its sign), or 120 K (23%; +40 K) if their carbon can become graphite, against 85 K for guessing their median. Many of the published ones are only upper bounds, and one is disputed. On the old cases, which are no test of the changes, it grew the metal in 19 of the 24 that did (RPBE in 4, and rev-vdW-DF2 in 2 if every adsorbate crowds every other), and wrongly in 3 of the 11 that didn't. It was off by 78 K (16%; +58 K) in 18 lowest reported temperatures of growth, against 47 K for guessing, and by 267 K (50%; +255 K) in 8 of decomposition, or 126 K (24%; +37 K) with graphite, against 86 K. Temperatures outside 50 to 650 °C count as those ends, and without graphite 9 of the 15 precursors didn't decompose below 650 °C. Most of the processes that grew the metal burn the ligands of Ru, Rh or Ir, and none confirms the model's growth from a chloride, or of a silicide or an aluminide. The model also missed our pass mark on published processes for Co, Cu, Ni, Pt, W and four nitrides, with no silicide or aluminide among them. They were listed beforehand, but the model was then changed after runs on closely related cycles, and a few weren't calculated. In rev-vdW-DF2 it grew the metal in 13 of 15 that did (7 if every adsorbate crowds every other, and 4 in RPBE), though two of those were only a Cu precursor's own decomposition. The count stayed at 13 until more of nitrogen's steps were added, which made it 14, but that came after these results had been seen, so the gain is no test. It grew the metal in just 2 of 12 more that had been set aside as poorer tests. It grew a conducting nitride in 2 of 10 that did, and only from 450 °C. Of 28 that gave an oxide, another nitride or nothing, it wrongly grew the conductor in 11 (4 with that crowding), and nothing in 14. With O₂ or O₃ as the only co-reactant, all 12 processes of Co, Cu, Ni and W really gave oxides, but it gave the metal in 7. It was off by a mean 122 K (23% of the absolute temperature; +89 K with its sign) in 11 lowest reported temperatures of growth, most of all on the nitrides, against 79 K for guessing their median. In 11 temperatures of decomposition, many only bounds and none on Cu or Ni, it was off by 264 K (51%; +264 K), or 135 K (26%; +84 K) with graphite, against 66 K. Those figures count as 650 °C the 2 that didn't grow below that, and the 7 that didn't decompose (1 with graphite)."], "members": [{"member": "RuAl(100)", "note": "None up to 923 K in RPBE. Perhaps lower in rev-vdW-DF2 and optB88-vdW. Any metal from the precursor by itself grows at this compound face's rates, though it would soon cover the face, so such growth may be false. The precursor's carbon has no sink in the model's main runs, so any that stays shuts the face, and limits the growth by assumption. A lack of deposition by the precursor alone, or a window's upper end, is therefore no sign that it's stable. In the other limit, if its carbon can also become graphite with no barrier, which may be too easy, the precursor alone first goes on depositing at 475 °C in rev-vdW-DF2. Only bare C atoms and chains become graphite, so any other fragments can jam the face, and delay that by over 100 K.", "rev-vdW-DF2": 323.0, "r²SCAN+rVV10": 848.0, "optB88-vdW": 323.0}, {"member": "RuAl(110)", "note": "None up to 923 K in RPBE. Perhaps lower in rev-vdW-DF2, r²SCAN+rVV10 and optB88-vdW. The precursor's carbon has no sink in the model's main runs, so any that stays shuts the face, and limits the growth by assumption. A lack of deposition by the precursor alone, or a window's upper end, is therefore no sign that it's stable. In the other limit, if its carbon can also become graphite with no barrier, which may be too easy, the precursor alone first goes on depositing at 250 °C in rev-vdW-DF2. Only bare C atoms and chains become graphite, so any other fragments can jam the face, and delay that by over 100 K.", "rev-vdW-DF2": 323.0, "r²SCAN+rVV10": 323.0, "optB88-vdW": 323.0}], "agreement": {"margin": 25.0, "all methods": {"on_each_member's_sign": {"agree": 2, "disagree": 0}, "on_each_pair's_order": {"agree": 0, "disagree": 0, "too_close_to_tell": 1}}, "r²SCAN+rVV10 against rev-vdW-DF2": {"on_each_member's_sign": {"agree": 2, "disagree": 0}, "on_each_pair's_order": {"agree": 0, "disagree": 0, "too_close_to_tell": 1}, "mean_difference": 262.0, "mean_absolute_difference_as_percent_of_the_mean_size": 81.3, "mean_absolute_difference_in_changes_between_members_as_percent_of_their_mean_size": null}, "optB88-vdW against rev-vdW-DF2": {"on_each_member's_sign": {"agree": 2, "disagree": 0}, "on_each_pair's_order": {"agree": 0, "disagree": 0, "too_close_to_tell": 1}, "mean_difference": 0.0, "mean_absolute_difference_as_percent_of_the_mean_size": 0.0, "mean_absolute_difference_in_changes_between_members_as_percent_of_their_mean_size": null}}}, {"quantity": "the lowest temperature at which the precursor by itself goes on depositing if its carbon can also become graphite with no barrier, in K", "methods_and_checks": ["Our own mean-field simulations of thermal ALD on one face of the film, every 25 °C from 50 to 650 °C, with rate constants from plane-wave DFT: rev-vdW-DF2's structures and vibrations, and each functional's single points. Doses are 10 Pa of the precursor for 2 s and 100 Pa of each co-reactant for 10 s. optB88-vdW is close kin to rev-vdW-DF2, and RPBE has no dispersion, which can give a molecule a false barrier to landing. The model has only the film's own surface and buries free carbon only where a quantity says so, so it can miss the decomposition that ends a real window. It assumes that by-products never return, so that an uphill cycle can run, that a dose of Si or B limits itself, and that just one layer of a compound film can react in a cycle, and mixes freely. It also assumes that H and a co-reactant's own species don't crowd the precursor's, though in DFT's layers they do. Many windows rest on that, so a note gives rev-vdW-DF2's value with shared crowding where it differs. Each cycle has its own list of steps, whose choice can change a carbon-bearing precursor's growth hundreds of times, and decide whether there is any. A full layer can jam, since a step's products need their whole size in it, which can give a false lack of growth. Growth can be very sensitive to those sizes: making one residue 7% smaller cut one cycle's a hundredfold, and giving fragments that differ only in H their own sizes, in place of one, moved some onsets by over 200 K, in several functionals alike. Growth counts as the film's where it's near its composition, the precursor doesn't go on depositing with its residues, and no one foreign solid stays favoured, with over one atom a nm² of its foreign elements on the face, through all the doses (in unlimited growth, the precursor's) of the last cycle, or of most of the last ones where they swing. One usually is after some dose, so a real film may be impure. Growth doesn't count as self-limited where a longer dose of the precursor, or of a co-reactant with Al or Zn, was found to raise the deposit steeply, to several layers. All four functionals put every checked deposition from a halide, a carbonyl or RuO4 too far uphill, by about half of its enthalpy's mean size, so a lack of growth, or etching, may be false even where they agree. This model missed our pass mark against published processes (70% of each outcome right, and temperatures within 50 K, better than guessing their median and 75% in order). So did an earlier version, whose cases guided its changes. It ran at its own doses, on flat faces, and is fitted to no case, but wasn't built blind to any. Growth counted, self-limited or not, at any temperature that the paper tried, unless one foreign solid stayed favoured. The figures are rev-vdW-DF2's. Its new cases are too few for a pass. Of 6 processes that grew the metal, it grew it in 3, but all of those are just old cases with one more dose. In 6 that grew an oxide or a nitride, it grew no metal, but nothing else either. For 7 precursors, its temperatures of decomposition were a mean 219 K from the published ones (42% of the absolute temperature; +162 K with its sign), or 120 K (23%; +40 K) if their carbon can become graphite, against 85 K for guessing their median. Many of the published ones are only upper bounds, and one is disputed. On the old cases, which are no test of the changes, it grew the metal in 19 of the 24 that did (RPBE in 4, and rev-vdW-DF2 in 2 if every adsorbate crowds every other), and wrongly in 3 of the 11 that didn't. It was off by 78 K (16%; +58 K) in 18 lowest reported temperatures of growth, against 47 K for guessing, and by 267 K (50%; +255 K) in 8 of decomposition, or 126 K (24%; +37 K) with graphite, against 86 K. Temperatures outside 50 to 650 °C count as those ends, and without graphite 9 of the 15 precursors didn't decompose below 650 °C. Most of the processes that grew the metal burn the ligands of Ru, Rh or Ir, and none confirms the model's growth from a chloride, or of a silicide or an aluminide. The model also missed our pass mark on published processes for Co, Cu, Ni, Pt, W and four nitrides, with no silicide or aluminide among them. They were listed beforehand, but the model was then changed after runs on closely related cycles, and a few weren't calculated. In rev-vdW-DF2 it grew the metal in 13 of 15 that did (7 if every adsorbate crowds every other, and 4 in RPBE), though two of those were only a Cu precursor's own decomposition. The count stayed at 13 until more of nitrogen's steps were added, which made it 14, but that came after these results had been seen, so the gain is no test. It grew the metal in just 2 of 12 more that had been set aside as poorer tests. It grew a conducting nitride in 2 of 10 that did, and only from 450 °C. Of 28 that gave an oxide, another nitride or nothing, it wrongly grew the conductor in 11 (4 with that crowding), and nothing in 14. With O₂ or O₃ as the only co-reactant, all 12 processes of Co, Cu, Ni and W really gave oxides, but it gave the metal in 7. It was off by a mean 122 K (23% of the absolute temperature; +89 K with its sign) in 11 lowest reported temperatures of growth, most of all on the nitrides, against 79 K for guessing their median. In 11 temperatures of decomposition, many only bounds and none on Cu or Ni, it was off by 264 K (51%; +264 K), or 135 K (26%; +84 K) with graphite, against 66 K. Those figures count as 650 °C the 2 that didn't grow below that, and the 7 that didn't decompose (1 with graphite)."], "members": [{"member": "RuAl(100)", "note": "No temperature can be given in r²SCAN+rVV10 and RPBE. Any metal from the precursor by itself grows at this compound face's rates, though it would soon cover the face, so such growth may be false. The precursor's carbon has no sink in the model's main runs, so any that stays shuts the face, and limits the growth by assumption. A lack of deposition by the precursor alone, or a window's upper end, is therefore no sign that it's stable. In the other limit, if its carbon can also become graphite with no barrier, which may be too easy, the precursor alone first goes on depositing at 475 °C in rev-vdW-DF2. Only bare C atoms and chains become graphite, so any other fragments can jam the face, and delay that by over 100 K.", "rev-vdW-DF2": 748.0, "optB88-vdW": 723.0}, {"member": "RuAl(110)", "note": "No temperature can be given in RPBE. With shared crowding, 598 K. The precursor's carbon has no sink in the model's main runs, so any that stays shuts the face, and limits the growth by assumption. A lack of deposition by the precursor alone, or a window's upper end, is therefore no sign that it's stable. In the other limit, if its carbon can also become graphite with no barrier, which may be too easy, the precursor alone first goes on depositing at 250 °C in rev-vdW-DF2. Only bare C atoms and chains become graphite, so any other fragments can jam the face, and delay that by over 100 K.", "rev-vdW-DF2": 523.0, "r²SCAN+rVV10": 473.0, "optB88-vdW": 573.0}], "agreement": {"margin": 25.0, "all methods": {"on_each_member's_sign": {"agree": 2, "disagree": 0}, "on_each_pair's_order": {"agree": 1, "disagree": 0}}, "optB88-vdW against rev-vdW-DF2": {"on_each_member's_sign": {"agree": 2, "disagree": 0}, "on_each_pair's_order": {"agree": 1, "disagree": 0}, "mean_difference": 12.5, "mean_absolute_difference_as_percent_of_the_mean_size": 5.9, "mean_absolute_difference_in_changes_between_members_as_percent_of_their_mean_size": 33.3}}}, {"quantity": "the width of the film's window of self-limited growth up to 400 °C, in K (25 for each temperature in it)", "methods_and_checks": ["Our own mean-field simulations of thermal ALD on one face of the film, every 25 °C from 50 to 650 °C, with rate constants from plane-wave DFT: rev-vdW-DF2's structures and vibrations, and each functional's single points. Doses are 10 Pa of the precursor for 2 s and 100 Pa of each co-reactant for 10 s. optB88-vdW is close kin to rev-vdW-DF2, and RPBE has no dispersion, which can give a molecule a false barrier to landing. The model has only the film's own surface and buries free carbon only where a quantity says so, so it can miss the decomposition that ends a real window. It assumes that by-products never return, so that an uphill cycle can run, that a dose of Si or B limits itself, and that just one layer of a compound film can react in a cycle, and mixes freely. It also assumes that H and a co-reactant's own species don't crowd the precursor's, though in DFT's layers they do. Many windows rest on that, so a note gives rev-vdW-DF2's value with shared crowding where it differs. Each cycle has its own list of steps, whose choice can change a carbon-bearing precursor's growth hundreds of times, and decide whether there is any. A full layer can jam, since a step's products need their whole size in it, which can give a false lack of growth. Growth can be very sensitive to those sizes: making one residue 7% smaller cut one cycle's a hundredfold, and giving fragments that differ only in H their own sizes, in place of one, moved some onsets by over 200 K, in several functionals alike. Growth counts as the film's where it's near its composition, the precursor doesn't go on depositing with its residues, and no one foreign solid stays favoured, with over one atom a nm² of its foreign elements on the face, through all the doses (in unlimited growth, the precursor's) of the last cycle, or of most of the last ones where they swing. One usually is after some dose, so a real film may be impure. Growth doesn't count as self-limited where a longer dose of the precursor, or of a co-reactant with Al or Zn, was found to raise the deposit steeply, to several layers. All four functionals put every checked deposition from a halide, a carbonyl or RuO4 too far uphill, by about half of its enthalpy's mean size, so a lack of growth, or etching, may be false even where they agree. This model missed our pass mark against published processes (70% of each outcome right, and temperatures within 50 K, better than guessing their median and 75% in order). So did an earlier version, whose cases guided its changes. It ran at its own doses, on flat faces, and is fitted to no case, but wasn't built blind to any. Growth counted, self-limited or not, at any temperature that the paper tried, unless one foreign solid stayed favoured. The figures are rev-vdW-DF2's. Its new cases are too few for a pass. Of 6 processes that grew the metal, it grew it in 3, but all of those are just old cases with one more dose. In 6 that grew an oxide or a nitride, it grew no metal, but nothing else either. For 7 precursors, its temperatures of decomposition were a mean 219 K from the published ones (42% of the absolute temperature; +162 K with its sign), or 120 K (23%; +40 K) if their carbon can become graphite, against 85 K for guessing their median. Many of the published ones are only upper bounds, and one is disputed. On the old cases, which are no test of the changes, it grew the metal in 19 of the 24 that did (RPBE in 4, and rev-vdW-DF2 in 2 if every adsorbate crowds every other), and wrongly in 3 of the 11 that didn't. It was off by 78 K (16%; +58 K) in 18 lowest reported temperatures of growth, against 47 K for guessing, and by 267 K (50%; +255 K) in 8 of decomposition, or 126 K (24%; +37 K) with graphite, against 86 K. Temperatures outside 50 to 650 °C count as those ends, and without graphite 9 of the 15 precursors didn't decompose below 650 °C. Most of the processes that grew the metal burn the ligands of Ru, Rh or Ir, and none confirms the model's growth from a chloride, or of a silicide or an aluminide. The model also missed our pass mark on published processes for Co, Cu, Ni, Pt, W and four nitrides, with no silicide or aluminide among them. They were listed beforehand, but the model was then changed after runs on closely related cycles, and a few weren't calculated. In rev-vdW-DF2 it grew the metal in 13 of 15 that did (7 if every adsorbate crowds every other, and 4 in RPBE), though two of those were only a Cu precursor's own decomposition. The count stayed at 13 until more of nitrogen's steps were added, which made it 14, but that came after these results had been seen, so the gain is no test. It grew the metal in just 2 of 12 more that had been set aside as poorer tests. It grew a conducting nitride in 2 of 10 that did, and only from 450 °C. Of 28 that gave an oxide, another nitride or nothing, it wrongly grew the conductor in 11 (4 with that crowding), and nothing in 14. With O₂ or O₃ as the only co-reactant, all 12 processes of Co, Cu, Ni and W really gave oxides, but it gave the metal in 7. It was off by a mean 122 K (23% of the absolute temperature; +89 K with its sign) in 11 lowest reported temperatures of growth, most of all on the nitrides, against 79 K for guessing their median. In 11 temperatures of decomposition, many only bounds and none on Cu or Ni, it was off by 264 K (51%; +264 K), or 135 K (26%; +84 K) with graphite, against 66 K. Those figures count as 650 °C the 2 that didn't grow below that, and the 7 that didn't decompose (1 with graphite)."], "members": [{"member": "RuAl(100)", "note": "Any metal from the precursor by itself grows at this compound face's rates, though it would soon cover the face, so such growth may be false. The precursor's carbon has no sink in the model's main runs, so any that stays shuts the face, and limits the growth by assumption. A lack of deposition by the precursor alone, or a window's upper end, is therefore no sign that it's stable. In the other limit, if its carbon can also become graphite with no barrier, which may be too easy, the precursor alone first goes on depositing at 475 °C in rev-vdW-DF2. Only bare C atoms and chains become graphite, so any other fragments can jam the face, and delay that by over 100 K. No calculated solid limits how fast AlH3 can leave, so that volatility is assumed.", "rev-vdW-DF2": 0.0, "r²SCAN+rVV10": 0.0, "optB88-vdW": 0.0, "RPBE": 0.0}, {"member": "RuAl(110)", "note": "The precursor's carbon has no sink in the model's main runs, so any that stays shuts the face, and limits the growth by assumption. A lack of deposition by the precursor alone, or a window's upper end, is therefore no sign that it's stable. In the other limit, if its carbon can also become graphite with no barrier, which may be too easy, the precursor alone first goes on depositing at 250 °C in rev-vdW-DF2. Only bare C atoms and chains become graphite, so any other fragments can jam the face, and delay that by over 100 K.", "rev-vdW-DF2": 0.0, "r²SCAN+rVV10": 0.0, "optB88-vdW": 0.0, "RPBE": 0.0}], "agreement": {"margin": 25.0, "all methods but RPBE": {"on_each_member's_sign": {"agree": 0, "disagree": 0, "too_close_to_tell": 2}, "on_each_pair's_order": {"agree": 0, "disagree": 0, "too_close_to_tell": 1}}, "all methods": {"on_each_member's_sign": {"agree": 0, "disagree": 0, "too_close_to_tell": 2}, "on_each_pair's_order": {"agree": 0, "disagree": 0, "too_close_to_tell": 1}}, "r²SCAN+rVV10 against rev-vdW-DF2": {"on_each_member's_sign": {"agree": 0, "disagree": 0, "too_close_to_tell": 2}, "on_each_pair's_order": {"agree": 0, "disagree": 0, "too_close_to_tell": 1}, "mean_difference": 0.0, "mean_absolute_difference_as_percent_of_the_mean_size": null, "mean_absolute_difference_in_changes_between_members_as_percent_of_their_mean_size": null}, "optB88-vdW against rev-vdW-DF2": {"on_each_member's_sign": {"agree": 0, "disagree": 0, "too_close_to_tell": 2}, "on_each_pair's_order": {"agree": 0, "disagree": 0, "too_close_to_tell": 1}, "mean_difference": 0.0, "mean_absolute_difference_as_percent_of_the_mean_size": null, "mean_absolute_difference_in_changes_between_members_as_percent_of_their_mean_size": null}, "RPBE against rev-vdW-DF2": {"on_each_member's_sign": {"agree": 0, "disagree": 0, "too_close_to_tell": 2}, "on_each_pair's_order": {"agree": 0, "disagree": 0, "too_close_to_tell": 1}, "mean_difference": 0.0, "mean_absolute_difference_as_percent_of_the_mean_size": null, "mean_absolute_difference_in_changes_between_members_as_percent_of_their_mean_size": null}}}]}